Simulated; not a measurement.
{"material": "amorphous Ge₃₆Sb₁₆As₈Te₄₀", "family": "chalcogenide glasses", "design": {"Ge": 36, "As": 8, "Sb": 16, "Si": 0, "Ga": 0, "chalcogens": {"Te": 100}}, "nominal_atomic_percent": {"Ge": 36, "Sb": 16, "As": 8, "Te": 40.0}, "method": "One small cell of this glass, which a learned potential quenched from the melt. r²SCAN-D3 in the DFT code relaxed the atoms without spin, in a cell whose volume the potential had set, and HSE06 was run on the result. A gap lies between a cell's highest filled and lowest empty levels at Γ. The gap without tail states leaves about four orbitals per hundred atoms out of each band. The formation energy is from the elements' crystals, with no correction. The quench is many orders of magnitude faster than any real melt's, and the glass has no hydrogen or pores, so a deposited film may be denser or lighter. This composition may crystallise or unmix when it is really melted. In tests r²SCAN-D3 lowered the potential's resting cells by 20 to 75 meV/atom, so the potential's structures are approximate.", "check_against_measurements": "None of these values has been checked against measurements.", "atoms_in_the_cell": {"As": 6, "Ge": 29, "Sb": 14, "Te": 33}, "shows_crystalline_order": false, "formation_energy_ev_per_atom": 0.059, "r2scan_gap_ev": 0.29, "r2scan_gap_without_tail_states_ev": 1.013, "hse06_gap_ev": 0.434, "hse06_gap_without_tail_states_ev": 1.271, "relaxation": {"converged": true, "steps": 15, "energy_change_ev": -2.874, "largest_force_left_ev_per_angstrom": 0.058}, "structure_from_the_learned_potential": {"cubic_cell_side_angstrom": 13.638, "positions_angstrom": {"As": [[5.369, 8.813, 2.846], [0.604, 13.272, 0.039], [10.165, 3.601, 6.653], [3.42, 2.137, 0.742], [5.546, 4.593, 2.92], [6.66, 0.67, 8.19]], "Ge": [[7.79, 3.396, 5.943], [0.542, 5.558, 0.402], [10.046, 4.381, 2.826], [6.654, 4.632, 7.796], [1.221, 3.236, 13.488], [12.329, 7.696, 10.661], [8.561, 3.544, 12.969], [3.325, 9.997, 6.625], [13.091, 10.114, 9.348], [6.856, 11.964, 8.967], [12.725, 13.052, 11.739], [12.392, 7.321, 6.314], [11.171, 0.634, 3.978], [4.299, 1.226, 8.641], [4.034, 1.35, 4.548], [10.068, 6.317, 6.39], [3.603, 12.874, 0.622], [11.789, 5.58, 1.308], [0.181, 7.223, 4.13], [6.295, 9.609, 0.678], [13.041, 0.808, 7.271], [10.866, 12.692, 2.05], [9.414, 13.519, 0.084], [2.984, 8.857, 2.198], [6.45, 7.218, 7.475], [11.297, 3.078, 4.511], [7.81, 4.797, 3.919], [5.005, 9.497, 12.153], [8.283, 1.603, 9.94]], "Sb": [[5.874, 11.29, 3.761], [5.671, 2.002, 2.305], [0.175, 3.956, 4.683], [13.031, 1.738, 1.116], [9.488, 13.093, 5.706], [6.958, 0.885, 5.482], [2.711, 7.003, 9.166], [9.429, 9.988, 7.22], [1.353, 1.657, 3.356], [10.426, 1.143, 7.923], [12.992, 11.211, 1.24], [3.007, 0.796, 10.987], [4.59, 2.977, 12.104], [8.363, 7.209, 12.179]], "Te": [[9.354, 11.479, 9.606], [6.161, 10.287, 7.082], [3.737, 7.269, 6.437], [2.688, 10.113, 13.49], [10.819, 5.674, 12.455], [0.225, 12.874, 9.325], [11.8, 7.9, 2.508], [1.081, 2.92, 10.91], [8.318, 4.261, 9.795], [7.964, 7.23, 4.917], [0.716, 3.052, 7.277], [12.377, 9.964, 6.713], [13.2, 6.195, 8.555], [3.223, 12.336, 3.266], [3.13, 13.567, 6.757], [1.361, 9.667, 4.118], [4.226, 4.031, 5.179], [9.291, 7.489, 8.665], [5.313, 7.464, 10.419], [4.27, 3.859, 8.623], [9.056, 2.185, 1.709], [9.365, 11.017, 3.431], [5.253, 11.883, 11.015], [2.186, 9.788, 9.187], [6.885, 1.323, 12.323], [6.75, 5.409, 0.041], [11.611, 10.775, 12.469], [2.292, 6.249, 2.247], [6.419, 12.267, 1.087], [0.973, 7.298, 12.118], [8.802, 8.927, 0.738], [13.499, 13.27, 4.883], [10.932, 1.306, 11.918]]}}, "structure_relaxed_by_dft": {"cubic_cell_side_angstrom": 13.638, "positions_angstrom": {"As": [[5.337, 8.652, 2.586], [0.631, 13.224, 0.826], [10.257, 3.449, 6.843], [3.245, 2.401, 1.017], [5.72, 4.229, 2.906], [6.659, 0.719, 8.561]], "Ge": [[7.888, 3.401, 6.088], [0.542, 5.505, 0.443], [10.113, 4.328, 2.93], [6.827, 4.721, 7.907], [1.077, 3.1, 0.051], [12.289, 7.603, 10.774], [8.542, 3.429, 13.067], [3.308, 10.196, 6.481], [13.282, 10.129, 9.188], [6.63, 11.948, 9.023], [13.294, 12.958, 12.073], [12.249, 7.861, 5.932], [11.158, 0.539, 4.07], [4.294, 1.355, 8.763], [3.877, 1.477, 4.49], [10.137, 6.453, 6.137], [3.216, 13.427, 0.603], [11.694, 5.765, 1.239], [13.564, 7.253, 3.874], [6.266, 9.489, 0.452], [12.961, 0.695, 7.435], [10.901, 12.484, 2.146], [9.878, 12.753, 13.392], [2.954, 8.71, 1.88], [6.618, 7.343, 7.497], [11.346, 3.035, 4.66], [7.857, 4.814, 4.04], [4.753, 9.449, 12.156], [8.171, 1.347, 10.424]], "Sb": [[5.86, 11.199, 3.416], [6.248, 1.597, 2.677], [0.164, 4.012, 5.111], [12.705, 1.731, 1.158], [9.404, 13.093, 5.777], [6.905, 0.958, 5.51], [2.643, 7.068, 8.825], [9.325, 10.167, 7.1], [1.256, 1.898, 3.571], [10.368, 1.005, 7.965], [13.116, 10.897, 1.448], [3.038, 0.852, 11.164], [4.347, 3.2, 12.288], [8.222, 6.797, 11.734]], "Te": [[9.095, 11.377, 9.676], [6.078, 10.784, 6.721], [3.731, 7.469, 6.27], [2.422, 10.033, 13.29], [10.902, 5.59, 12.341], [0.476, 12.858, 9.317], [11.342, 8.075, 2.456], [0.934, 2.79, 11.064], [8.478, 4.008, 9.862], [7.791, 7.314, 4.876], [0.365, 3.072, 7.765], [12.215, 10.472, 6.711], [13.26, 6.787, 8.189], [3.305, 12.447, 3.211], [3.183, 0.121, 6.744], [1.284, 9.553, 3.796], [4.377, 4.089, 5.159], [9.48, 7.551, 8.476], [5.296, 7.516, 10.547], [4.389, 3.98, 8.658], [9.115, 2.132, 1.829], [9.537, 10.729, 3.42], [5.338, 11.875, 11.277], [2.388, 9.916, 9.088], [6.584, 1.54, 12.653], [6.932, 5.423, 0.167], [11.658, 10.834, 12.453], [2.791, 6.089, 1.664], [6.412, 12.101, 0.732], [0.932, 6.725, 11.784], [8.703, 9.012, 13.465], [13.574, 13.361, 4.948], [11.369, 1.155, 12.185]]}}, "run_times": ["a learned potential's quench at 0.5 K/ps in LAMMPS, 4 melts to a run, 4 runs (400 atoms): 4,789 to 5,182 s each on 4 vCPUs (Intel Xeon).", "a learned potential's quench of 6 small cells in LAMMPS (81 atoms): 372 s on 4 vCPUs (AMD EPYC).", "r²SCAN-D3 relaxation, 6 runs (77 to 82 atoms): 69 to 229 s each on 16 vCPUs (AMD EPYC, Intel Xeon).", "r²SCAN-D3 single point, 6 runs (77 to 82 atoms): 14 to 19 s each on 16 vCPUs (AMD EPYC, Intel Xeon).", "HSE06 single point, 6 runs (77 to 82 atoms): 27 to 52 s each on 16 vCPUs (AMD EPYC)."]}